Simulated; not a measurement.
{"reaction": "RuCl2(CO)3 + CH3 → RuCl(CO)3 + CH3Cl", "what": "Abstraction in the gas: CH3 takes Cl from Ru.", "about": "One reaction of two uncharged molecules in the gas. The first is a precursor for atomic layer or chemical vapour deposition, a fragment of one or the product of its earlier exchanges, and the other a co-reactant, etchant, by-product or radical that it may meet. Such reactions run where doses overlap, and are only analogues of those on a surface. The reaction was listed by rule, so the same pair may react faster in another way, and its molecules may never have been made. Each is taken as a monomer, though some, such as BH3 and many of Al's, dimerise. Formulas show which atoms are joined, and no multiple bonds.", "method": {"program": "PySCF 2.15.1, in Gaussian basis sets with density fitting. Elements beyond Kr have scalar-relativistic core potentials, and lighter ones no relativity.", "search": "The learned potential OrbMol-v2 searched each molecule's shapes, conformers and spins. It sought the path from random guesses with the bonds half made, and by drawing the free molecules together, and followed each saddle down on both sides. Isomers of one complex are taken to interconvert freely.", "structures": "The lowest few forms of each molecule and the lowest path's saddles were relaxed in ωB97X-D3(BJ), in def2-TZVP with def2-SVP on C and H. So were that path's intermediates, and the reactants' complex and the deepest one where the potential binds them by over 34 kJ/mol, in one whole spin. That functional also gave the harmonic vibrations (by finite differences), the dipoles, the Mayer bond orders and the Hirshfeld charges, whose free atoms are spherical, spin-restricted Hartree–Fock ones. A structure that is marked as repeated is ωB97X-V's instead, as are its vibrations.", "energies": "Single points on those structures in def2-TZVPD, with no counterpoise correction. ωB97M-V is the main method, and each molecule has the spin that is lowest in it. Open shells are unrestricted, and so is a singlet saddle, pair's complex or molecule with a partly filled d shell, where ωB97X-D3(BJ) finds that lower. Those states were tested for stability only in that functional, from which the others start. The d⁰ molecules of Cr, Ru and Os were tested too, unless a doubt says otherwise, but are taken as open shells only where all four functionals prefer that by 8 kJ/mol or more, since exact exchange favours it. Other singlet molecules are restricted and untested. r²SCAN has no exact exchange, and usually puts barriers too low. Spin–orbit coupling is left out, but for the levels of free O, OH and halogen atoms, which are from separate first-order PBE0 runs in our DFT code.", "CCSD(T)": "On restricted Hartree–Fock orbitals with a frozen core, in def2-TZVPP, plus MP2's change on going to def2-QZVPP. It isn't extrapolated to a complete basis. Transition metals' outer s and p shells, and the d shells of Ga to Br and In to I, are correlated in these valence bases with no counterpoise correction, which overbinds their saddles and complexes (by up to 26 kJ/mol, or 39%, in a few tests in MP2).", "thermal_terms": "Ideal gases at 1 bar, of rigid rotors with unscaled harmonic vibrations, each in one conformer. The entropy of modes under about 100 cm⁻¹ is damped by Grimme's formula. All the methods share these terms.", "rates": "Transition-state theory from the free reactants over each saddle, with Eckart's tunnelling. That is in series with their meeting, as hard spheres 5 Å across, and with the products' parting, by detailed balance with such a meeting (or for a single product, with its falling apart at kT/h). They're forward rates, in the limit of high pressure, with any complex in a steady state. An error of 10 kJ/mol changes one eightfold at 300 °C. The shared entropies' error can be tenfold too, and isn't in the spread."}, "known_errors": ["Against measurements on small molecules, ωB97M-V missed three of our five marks. Its reaction enthalpies are off by 7 kJ/mol on average (8%) in 27 cases with no transition metal, which passed, and by 20 (24%) in 14 with one, which missed. Its 16 rates of abstraction are off threefold on average, which passed. Its 12 other rates are off twentyfold, and their changes between like cases by 106%, which missed. The worst are its only two of transition metals: Ti(NMe2)4 with NH3 is ten million times too slow, for no known reason, and Fe(CO)4 with H2, which changes spin, 20,000 times too fast. Its 20 activation energies are off by 7 kJ/mol (42%), which missed. In that order CCSD(T), which lacks that Ti case, is off by 6%, 16%, elevenfold, eightfold and 21%. Four more cases have no calculated rate. Nearly all the rates are of silanes and germanes, and none is of Mo, W, Ru, Rh or Ir, nor of an exchange between centres, a silylation, an addition to an oxo or a transfer of O.", "In 47 random cases with a rate, most of them small, a separate search from other random starts gave one over ten times higher in 1 (2%), by 300,000 times, and over ten times lower in 2.", "DFT refines only the potential's lowest saddle for a stage, unless that fails. "], "molecules": {"RuCl2(CO)3": {"spin": "singlet", "reacting_bonds": ["Ru–Cl 2.31 Å, order 0.95"], "charges_e": ["Ru +0.39"], "dipole_D": 5.61, "symmetry_number": 1}, "CH3": {"spin": "doublet", "dipole_D": 0.0, "symmetry_number": 6}, "RuCl(CO)3": {"spin": "doublet", "charges_e": ["Ru +0.29"], "dipole_D": 3.33, "symmetry_number": 2}, "CH3Cl": {"spin": "singlet", "reacting_bonds": ["C–Cl 1.77 Å, order 0.97"], "charges_e": ["C -0.08"], "dipole_D": 1.95, "symmetry_number": 3}}, "reaction_enthalpy_at_298_K_kJ_mol": {"ωB97M-V": -70.6, "PW6B95-D3(BJ)": -65.9, "PBE0-D3(BJ)": -56.8, "r²SCAN-D4": -21.6, "CCSD(T)": -52.3, "range": "49.0 kJ/mol, 92% of their mean size", "signs": "agree"}, "of_which_zero_point_kJ_mol": 15.1, "reaction_entropy_at_298_K_J_mol_K": 12.3, "ωB97M-V_reaction_free_energy_at_1_bar_kJ_mol": {"100 °C": -75.1, "200 °C": -75.9, "300 °C": -76.4, "400 °C": -76.8}, "paths": [{"whole_spin": "doublet", "tries": 264, "path": "The lowest that one search found. A lower one may exist.", "another_search": "Those tries were in two searches, and the other's path is 1.7 powers of ten slower at 300 °C in ωB97M-V.", "stages": [{"repeated": "So it was repeated in ωB97X-V, which gave any structure and vibrations here. ", "saddle_between": "the reactants' complex and the products' complex, by descents in DFT", "imaginary_mode_cm-1": "683i", "enthalpy_over_the_free_reactants_at_298_K_kJ_mol": {"ωB97M-V": 11.8, "PW6B95-D3(BJ)": 9.1, "PBE0-D3(BJ)": 14.0, "r²SCAN-D4": 18.3, "range": "9.2 kJ/mol, 69% of their mean size", "signs": "agree"}, "of_which_zero_point_kJ_mol": 13.5, "entropy_at_298_K_J_mol_K": -145.4, "parting": ["Ru–Cl 2.41 Å, order 0.60"], "forming": ["C–Cl 2.12 Å, order 0.56"], "other_bonds_between_the_two": ["Ru–C 2.51 Å, order 0.37"], "charge_on_the_first_reactants_atoms_e": -0.13, "spin_on_them": 0.79, "structure_Å": "Ru 0.00 0.00 0.00; C 0.99 -0.58 1.59; O 1.54 -0.88 2.53; C 0.08 1.86 0.45; O 0.12 2.95 0.76; C 1.53 0.08 -1.13; O 2.44 0.12 -1.81; Cl -2.03 -0.07 1.25; Cl -0.63 -2.08 -1.03; C -1.57 -0.39 -1.91; H -1.29 -0.66 -2.93; H -1.39 0.67 -1.71; H -2.58 -0.68 -1.60"}], "lowest_complexes_found": [{"what": "the products' complex", "enthalpy_over_the_free_reactants_at_298_K_kJ_mol": {"ωB97M-V": -113.9, "PW6B95-D3(BJ)": -106.7, "PBE0-D3(BJ)": -101.7, "r²SCAN-D4": -70.8, "range": "43.1 kJ/mol, 44% of their mean size", "signs": "agree"}, "entropy_at_298_K_J_mol_K": -121.2, "parting": ["Ru–Cl 2.66 Å, order 0.35"], "forming": ["C–Cl 1.78 Å, order 0.91"], "charge_on_the_first_reactants_atoms_e": -0.12, "spin_on_them": 0.99}, {"what": "the reactants' complex", "enthalpy_over_the_free_reactants_at_298_K_kJ_mol": {"ωB97M-V": -92.2, "PW6B95-D3(BJ)": -75.0, "PBE0-D3(BJ)": -64.6, "r²SCAN-D4": -50.2, "range": "42.0 kJ/mol, 60% of their mean size", "signs": "agree"}, "entropy_at_298_K_J_mol_K": -135.2, "parting": ["Ru–Cl 2.32 Å, order 1.02"], "forming": ["C–Cl 3.21 Å, order 0.00"], "other_bonds_between_the_two": ["Ru–C 2.10 Å, order 0.96"], "charge_on_the_first_reactants_atoms_e": 0.12, "spin_on_them": 0.99}]}], "rates": {"°C": [100, 200, 300, 400], "log10_rate_constant_cm3_per_molecule_and_s": {"ωB97M-V": [-15.5, -15.1, -14.8, -14.5], "PW6B95-D3(BJ)": [-15.2, -14.8, -14.5, -14.3], "PBE0-D3(BJ)": [-15.9, -15.3, -15.0, -14.7], "r²SCAN-D4": [-16.4, -15.8, -15.3, -15.0], "range": [1.2, 1.0, 0.8, 0.7]}, "ωB97M-V_log10_chance_per_collision": [-6.3, -5.9, -5.6, -5.4], "ωB97M-V_limited_at_300_°C_by": "a saddle", "ωB97M-V_tunnelling_factor_at_the_highest_saddle": [1.3, 1.2, 1.1, 1.1]}, "run_times": ["search over shapes, conformers and spins, with the learned potential OrbMol-v2, 4 runs (4 to 9 atoms): 13 to 33 s each on 4 vCPUs (AMD EPYC, Intel Xeon).", "ωB97X-D3(BJ) relaxations and vibrations, and single points in four functionals, in PySCF (9 atoms): 884 s on 8 vCPUs (AMD EPYC).", "ωB97X-D3(BJ) relaxations and vibrations, and single points in four functionals, in PySCF, 2 runs (4 to 5 atoms): 17 to 38 s each on 4 vCPUs (AMD EPYC).", "ωB97X-D3(BJ) relaxations and vibrations, and single points in four functionals, in PySCF (8 atoms): 3,741 s on 16 vCPUs (AMD EPYC).", "search for a reaction's path, with the learned potential OrbMol-v2, 2 runs (13 atoms): 392 to 466 s each on 16 vCPUs (AMD EPYC, Intel Xeon).", "ωB97X-D3(BJ) saddle search and vibrations, and single points in four functionals, in PySCF, 2 runs (13 atoms): 4,396 to 5,440 s each on 8 vCPUs (AMD EPYC).", "ωB97X-D3(BJ) relaxation of a complex, its vibrations, and single points in four functionals, in PySCF, 4 runs (13 atoms): 2,218 to 2,971 s each on 8 vCPUs (Intel Xeon).", "ωB97X-V saddle search and vibrations, and single points in four functionals, in PySCF (13 atoms): 3,650 s on 32 vCPUs (AMD EPYC).", "CCSD(T) in a triple-zeta basis, and MP2 in that and a quadruple-zeta one, in PySCF (9 atoms): 2,289 s on 16 vCPUs (AMD EPYC).", "CCSD(T) in a triple-zeta basis, and MP2 in that and a quadruple-zeta one, in PySCF, 2 runs (4 to 5 atoms): 11 to 18 s each on 4 vCPUs (AMD EPYC).", "CCSD(T) in a triple-zeta basis, and MP2 in that and a quadruple-zeta one, in PySCF (8 atoms): 5,815 s on 32 vCPUs (AMD EPYC)."]}